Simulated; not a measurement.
{"series": "Diffusion of S along the Σ3 (112)[1-10] symmetric tilt boundary of metals", "what_changes": "the host", "about": "These values are gathered from the members' own records, and the series may have further members that aren't given here. A pair of members is compared in the methods that have both. The methods disagree on it if two put it in opposite orders, each by more than any stated margin, and it's otherwise too close to tell if one is within that margin. Signs are counted likewise. A percentage is null where the mean size is within the margin. Agreement between methods doesn't show that they're right.", "quantities": [{"quantity": "activation energy in the easiest direction, in eV", "methods_and_checks": [{"for": ["Al (fcc)", "Cu (fcc)", "Mo (bcc)", "Rh (fcc)", "W (bcc)", "Ir (fcc)"], "about": "r²SCAN forms and saddles in the DFT code, from a learned potential's search, with the other methods as single points on those structures, scaled to their own lattices. They're at 0 K, with one defect in a small periodic cell. Each activation energy counts from the lowest state in its own cell, so a boundary that binds the mover can have a higher one than the crystal and still carry more. H, B, C, N and O were made to travel only as interstitials. This sort missed its lab check, of activation energies in metals. Differences between guests in one metal were off by 0.41 eV, or 148% of their measured size. Differences between metals' self-diffusion were off by 0.50 eV, or 54% of their measured size. Most guests' measurements are of the triple product, which includes segregation, and were compared with the route's top over the guest in the perfect crystal. The median of three of our higher-energy boundaries stood for a polycrystal. Each was taken in its easiest direction, though a real polycrystal needs the harder ones too."}, {"for": ["Co (fcc)", "Ni (fcc)"], "about": "Each activation energy counts from the lowest state in its own cell, so a boundary that binds the mover can have a higher one than the crystal and still carry more. H, B, C, N and O were made to travel only as interstitials. This sort missed its lab check, of activation energies in metals. Differences between guests in one metal were off by 0.41 eV, or 148% of their measured size. Differences between metals' self-diffusion were off by 0.50 eV, or 54% of their measured size. Most guests' measurements are of the triple product, which includes segregation, and were compared with the route's top over the guest in the perfect crystal. The median of three of our higher-energy boundaries stood for a polycrystal. Each was taken in its easiest direction, though a real polycrystal needs the harder ones too."}], "members": [{"member": "Al (fcc)", "r²SCAN": 0.45, "PBEsol": 0.38, "RPBE": 0.39}, {"member": "Co (fcc)"}, {"member": "Ni (fcc)"}, {"member": "Cu (fcc)", "note": "For S in place of Cu, with one Cu vacancy, at the boundary: in this narrow cell it can travel through its periodic image, by a closed row of displaced atoms or by leaving a part of itself behind, which is no lone defect's route. Such forms, and the hops whose proposed paths do so, were set aside. ", "r²SCAN": 0.91, "PBEsol": 0.91, "RPBE": 0.71}, {"member": "Mo (bcc)", "note": "For S as an interstitial, or on a site beside an interstitial Mo atom, at the boundary: at its highest point along [1-10] the two sides have sheared by 0.4 Å, which one defect couldn't do to a wide boundary, so that barrier may depend on the cell's width.", "r²SCAN": 2.3, "PBEsol": 2.42, "RPBE": 2.15}, {"member": "Rh (fcc)", "r²SCAN": 0.75, "PBEsol": 0.86, "RPBE": 0.71}, {"member": "W (bcc)", "r²SCAN": 2.88, "PBEsol": 2.97, "RPBE": 2.78}, {"member": "Ir (fcc)", "r²SCAN": 1.22, "PBEsol": 1.21, "RPBE": 1.17}]}, {"quantity": "segregation energy of the lowest state, in eV (negative where it's bound)", "methods_and_checks": [{"for": ["Al (fcc)", "Cu (fcc)", "Mo (bcc)", "Rh (fcc)", "W (bcc)", "Ir (fcc)"], "about": "r²SCAN forms and saddles in the DFT code, from a learned potential's search, with the other methods as single points on those structures, scaled to their own lattices. They're at 0 K, with one defect in a small periodic cell. Each activation energy counts from the lowest state in its own cell, so a boundary that binds the mover can have a higher one than the crystal and still carry more. H, B, C, N and O were made to travel only as interstitials. This sort missed its lab check, of activation energies in metals. Differences between guests in one metal were off by 0.41 eV, or 148% of their measured size. Differences between metals' self-diffusion were off by 0.50 eV, or 54% of their measured size. Most guests' measurements are of the triple product, which includes segregation, and were compared with the route's top over the guest in the perfect crystal. The median of three of our higher-energy boundaries stood for a polycrystal. Each was taken in its easiest direction, though a real polycrystal needs the harder ones too."}, {"for": ["Co (fcc)", "Ni (fcc)"], "about": "Each activation energy counts from the lowest state in its own cell, so a boundary that binds the mover can have a higher one than the crystal and still carry more. H, B, C, N and O were made to travel only as interstitials. This sort missed its lab check, of activation energies in metals. Differences between guests in one metal were off by 0.41 eV, or 148% of their measured size. Differences between metals' self-diffusion were off by 0.50 eV, or 54% of their measured size. Most guests' measurements are of the triple product, which includes segregation, and were compared with the route's top over the guest in the perfect crystal. The median of three of our higher-energy boundaries stood for a polycrystal. Each was taken in its easiest direction, though a real polycrystal needs the harder ones too."}], "members": [{"member": "Al (fcc)", "r²SCAN": -0.95, "PBEsol": -0.72, "RPBE": -0.73}, {"member": "Co (fcc)"}, {"member": "Ni (fcc)"}, {"member": "Cu (fcc)", "note": "For S in place of Cu, with one Cu vacancy, at the boundary: in this narrow cell it can travel through its periodic image, by a closed row of displaced atoms or by leaving a part of itself behind, which is no lone defect's route. Such forms, and the hops whose proposed paths do so, were set aside. ", "r²SCAN": -0.5, "PBEsol": -0.4, "RPBE": -0.39}, {"member": "Mo (bcc)", "note": "For S as an interstitial, or on a site beside an interstitial Mo atom, at the boundary: at its highest point along [1-10] the two sides have sheared by 0.4 Å, which one defect couldn't do to a wide boundary, so that barrier may depend on the cell's width.", "r²SCAN": -0.66, "PBEsol": -0.53, "RPBE": -0.54}, {"member": "Rh (fcc)", "r²SCAN": -1.24, "PBEsol": -1.32, "RPBE": -1.16}, {"member": "W (bcc)", "r²SCAN": -0.74, "PBEsol": -0.55, "RPBE": -0.56}, {"member": "Ir (fcc)", "r²SCAN": -1.16, "PBEsol": -1.12, "RPBE": -1.05}]}, {"quantity": "activation energy in the easiest direction less the perfect crystal's, in eV", "methods_and_checks": [{"for": ["Al (fcc)", "Cu (fcc)", "Mo (bcc)", "Rh (fcc)", "W (bcc)", "Ir (fcc)"], "about": "r²SCAN forms and saddles in the DFT code, from a learned potential's search, with the other methods as single points on those structures, scaled to their own lattices. They're at 0 K, with one defect in a small periodic cell. Each activation energy counts from the lowest state in its own cell, so a boundary that binds the mover can have a higher one than the crystal and still carry more. H, B, C, N and O were made to travel only as interstitials. This sort missed its lab check, of activation energies in metals. Differences between guests in one metal were off by 0.41 eV, or 148% of their measured size. Differences between metals' self-diffusion were off by 0.50 eV, or 54% of their measured size. Most guests' measurements are of the triple product, which includes segregation, and were compared with the route's top over the guest in the perfect crystal. The median of three of our higher-energy boundaries stood for a polycrystal. Each was taken in its easiest direction, though a real polycrystal needs the harder ones too."}, {"for": ["Co (fcc)", "Ni (fcc)"], "about": "Each activation energy counts from the lowest state in its own cell, so a boundary that binds the mover can have a higher one than the crystal and still carry more. H, B, C, N and O were made to travel only as interstitials. This sort missed its lab check, of activation energies in metals. Differences between guests in one metal were off by 0.41 eV, or 148% of their measured size. Differences between metals' self-diffusion were off by 0.50 eV, or 54% of their measured size. Most guests' measurements are of the triple product, which includes segregation, and were compared with the route's top over the guest in the perfect crystal. The median of three of our higher-energy boundaries stood for a polycrystal. Each was taken in its easiest direction, though a real polycrystal needs the harder ones too."}], "members": [{"member": "Al (fcc)", "r²SCAN": -0.46, "PBEsol": -0.56, "RPBE": -0.37}, {"member": "Co (fcc)"}, {"member": "Ni (fcc)"}, {"member": "Cu (fcc)", "note": "For S in place of Cu, with one Cu vacancy, at the boundary: in this narrow cell it can travel through its periodic image, by a closed row of displaced atoms or by leaving a part of itself behind, which is no lone defect's route. Such forms, and the hops whose proposed paths do so, were set aside. ", "r²SCAN": -0.57, "PBEsol": -0.7, "RPBE": -0.57}, {"member": "Mo (bcc)", "note": "For S as an interstitial, or on a site beside an interstitial Mo atom, at the boundary: at its highest point along [1-10] the two sides have sheared by 0.4 Å, which one defect couldn't do to a wide boundary, so that barrier may depend on the cell's width.", "r²SCAN": -0.59, "PBEsol": -0.69, "RPBE": -0.59}, {"member": "Rh (fcc)", "r²SCAN": -1.42, "PBEsol": -1.65, "RPBE": -1.37}, {"member": "W (bcc)", "r²SCAN": -0.78, "PBEsol": -0.89, "RPBE": -0.78}, {"member": "Ir (fcc)", "r²SCAN": -1.49, "PBEsol": -1.81, "RPBE": -1.46}]}, {"quantity": "activation energy of that mover's dilute flux in the easiest direction less the perfect crystal's, in eV (with the segregation energy counted)", "methods_and_checks": [{"for": ["Al (fcc)", "Cu (fcc)", "Mo (bcc)", "Rh (fcc)", "W (bcc)", "Ir (fcc)"], "about": "r²SCAN forms and saddles in the DFT code, from a learned potential's search, with the other methods as single points on those structures, scaled to their own lattices. They're at 0 K, with one defect in a small periodic cell. Each activation energy counts from the lowest state in its own cell, so a boundary that binds the mover can have a higher one than the crystal and still carry more. H, B, C, N and O were made to travel only as interstitials. This sort missed its lab check, of activation energies in metals. Differences between guests in one metal were off by 0.41 eV, or 148% of their measured size. Differences between metals' self-diffusion were off by 0.50 eV, or 54% of their measured size. Most guests' measurements are of the triple product, which includes segregation, and were compared with the route's top over the guest in the perfect crystal. The median of three of our higher-energy boundaries stood for a polycrystal. Each was taken in its easiest direction, though a real polycrystal needs the harder ones too."}, {"for": ["Co (fcc)", "Ni (fcc)"], "about": "Each activation energy counts from the lowest state in its own cell, so a boundary that binds the mover can have a higher one than the crystal and still carry more. H, B, C, N and O were made to travel only as interstitials. This sort missed its lab check, of activation energies in metals. Differences between guests in one metal were off by 0.41 eV, or 148% of their measured size. Differences between metals' self-diffusion were off by 0.50 eV, or 54% of their measured size. Most guests' measurements are of the triple product, which includes segregation, and were compared with the route's top over the guest in the perfect crystal. The median of three of our higher-energy boundaries stood for a polycrystal. Each was taken in its easiest direction, though a real polycrystal needs the harder ones too."}], "members": [{"member": "Al (fcc)", "r²SCAN": -1.41, "PBEsol": -1.28, "RPBE": -1.1}, {"member": "Co (fcc)"}, {"member": "Ni (fcc)"}, {"member": "Cu (fcc)", "note": "For S in place of Cu, with one Cu vacancy, at the boundary: in this narrow cell it can travel through its periodic image, by a closed row of displaced atoms or by leaving a part of itself behind, which is no lone defect's route. Such forms, and the hops whose proposed paths do so, were set aside. ", "r²SCAN": -1.07, "PBEsol": -1.11, "RPBE": -0.96}, {"member": "Mo (bcc)", "note": "For S as an interstitial, or on a site beside an interstitial Mo atom, at the boundary: at its highest point along [1-10] the two sides have sheared by 0.4 Å, which one defect couldn't do to a wide boundary, so that barrier may depend on the cell's width.", "r²SCAN": -1.26, "PBEsol": -1.22, "RPBE": -1.14}, {"member": "Rh (fcc)", "r²SCAN": -2.65, "PBEsol": -2.97, "RPBE": -2.52}, {"member": "W (bcc)", "r²SCAN": -1.52, "PBEsol": -1.44, "RPBE": -1.34}, {"member": "Ir (fcc)", "r²SCAN": -2.66, "PBEsol": -2.93, "RPBE": -2.51}]}]}